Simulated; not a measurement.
{"material": "Cm AlGa₃N₄(010) [wurtzite (11-20)] on P-6m2 GaSe(0001)", "family": "junctions of semiconductors and insulators", "design": {"substrate": "GaSe", "film": "AlGa3N4", "fit": 1}, "method": "One abrupt interface between two stoichiometric slabs in vacuum, at 0 K, with the film strained to the substrate. Indices are on the axes of each space group's standard setting. Each crystal was relaxed beforehand in r²SCAN+rVV10 in VASP. The learned potential PET-MAD ranked its faces and endings, and with D3 chose the arrangement, and but for magnetic metals and some other magnets set the film's thinning and inner displacements and each slab's far face, which DFT holds as they are. r²SCAN+rVV10 in our DFT code (PAW, 480 eV, dipole correction) relaxed up to 6 Å on each side of the interface, and the same atoms of each slab alone, for up to three pairs of endings. The values are those of the pair with the highest work of separation less the cost of its two cuts, which is the potential's less what the bare slabs gain in DFT. Band edges are those of the unstrained bulk crystals in HSE06, plus any spin–orbit shift from r²SCAN in VASP, lined up by the atoms' potentials in each slab's middle, and followed to the interface along any field there.", "check_against_measurements": {"summary": "The valence offsets were compared with published measurements on 103 pairs, whatever face was measured, and the conduction offsets on 40, many of them derived from measured gaps. They were 0.91 and 0.93 eV off (root mean square). Half of the valence offsets were within 0.38 eV, but 19 missed by over 1 eV, and the worst by 3.9 eV. Sorted afterwards, those with a face that is said to be made neutral by a partly filled plane, or with a warning of a field, did no better than predicting no change, and those with a gap of over 6 eV were about 1.2 eV off. The work and the dipole are unchecked. About a fifth of the library was added after this comparison: most of its magnets, ordered alloys and semimetals, every crystal of over 24 atoms, and those with Pr, Nd or a noble gas.", "properties": {"valence offset": {"bar": "missed, with a mean error in a change of 0.92 eV, against a bar of 0.35 and 1.76 for predicting no change", "least_change_taken_as_resolved": "0.95 eV"}, "conduction offset": {"bar": "missed, with a mean error in a change of 0.70 eV, against a bar of 0.35 and 1.42 for predicting no change", "least_change_taken_as_resolved": "0.95 eV"}}}, "known_limit": "Our DFT code often warns that a k-mesh, which is shifted off Γ, lacks the crystal's symmetry. For 107 bulk crystals with that warning, the HSE06 gaps were within 0.1 eV of VASP's. Its effect on the slabs is untested.", "warnings": ["AlGa₃N₄ is a small ordered cell, which stands for a crystal whose mixed atoms are usually disordered. Its gap and band edges may differ from a random one's by a few tenths of an eV.", "Nothing tests whether the two crystals would react, or whether this interface could be grown. Other faces, endings or oxygen contents can give very different values."], "substrate": {"formula": "GaSe", "space_group": "P-6m2", "lattice_lengths_A": [3.76, 3.76, 16.028], "face": "(0001)", "cells_in_the_ending": 1, "outer_planes_before_relaxing": "Se, Ga at 1.2 Å", "hse06_gap_eV": 1.78, "r2scan_rvv10_gap_without_spin_orbit_coupling_eV": 1.39, "spin_orbit_coupling_included": true, "bare_ionisation_energy_eV": 5.43, "bare_electron_affinity_eV": 3.65}, "film": {"formula": "AlGa3N4", "space_group": "Cm", "lattice_lengths_A": [11.642, 3.161, 5.475], "face": "(010)", "cells_in_the_ending": 1, "outer_planes_before_relaxing": "AlGa₃N₄, AlGa₃N₄ at 1.6 Å", "note": "The lattice lengths are the unstrained crystal's, and the bare levels the strained film's.", "hse06_gap_eV": 3.73, "r2scan_rvv10_gap_without_spin_orbit_coupling_eV": 2.87, "spin_orbit_coupling_included": true, "bare_ionisation_energy_eV": 6.63, "bare_electron_affinity_eV": 2.9}, "fit": "2 cells of AlGa₃N₄(010) on 9 of GaSe(0001), with [001] along [11-20], in 110.2 Å² and 336 atoms; the film is strained by +3.0% and −4.9% in the plane and +0.5% along its normal", "values": {"valence_offset_eV": -0.86, "conduction_offset_eV": 1.09, "work_of_separation_J_per_m2": 0.29, "shortest_distance_across_A": 3.13, "interface_dipole_eV": 0.34, "alignment": "straddling (type I), with the lower conduction edge in GaSe and the higher valence edge in GaSe"}, "standard_errors": {"valence_offset_eV": 0.01, "conduction_offset_eV": 0.01, "shortest_distance_across_A": 0.01}, "definitions": {"valence_offset_eV": "The film's valence edge less the substrate's.", "conduction_offset_eV": "The film's conduction edge less the substrate's.", "work_of_separation_J_per_m2": "The energy to part the interface into two relaxed slabs, with the film still strained.", "shortest_distance_across_A": "The shortest distance between an atom of the substrate and one of the film.", "interface_dipole_eV": "How far joining raises the film's levels against the substrate's, from where a common vacuum level puts them.", "standard_errors": "Rough allowances for tied endings, a field in a slab, charge in r²SCAN's bands or a semimetal's gap on the k-mesh. They aren't statistical, and leave out the method's own error."}, "search": ["the learned potential PET-MAD, with D3's dispersion, relaxed 32 placings of 2 pairs of endings, and has a work of separation of 0.30 J/m² for this one", "GaSe ends, before relaxing and in one cell of its face, in Se, Ga at 1.2 Å", "AlGa₃N₄ ends, before relaxing and in one cell of its face, in AlGa₃N₄, AlGa₃N₄ at 1.6 Å", "AlGa₃N₄'s indices are on its ordered cell's axes, and its (010) is the (11-20) face of its parent wurtzite"], "other_endings": ["in the same DFT with GaSe ending in another arrangement of the same planes, which ranks 0.00 J/m² behind: valence offset −0.88 eV, conduction offset +1.07 eV, dipole +0.34 eV and work of separation 0.29 J/m² (its joined cell's furthest atom, of Ga, moved 0.30 Å)", "another pair of endings ties with the first, in this ranking or in the potential's alone, so its values could have come first"], "bonding": "shortest distance across 3.13 Å (N–Se, the film's atom first); contacts within 1.17 times their covalent radii and 0.7 Å of both atoms' shortest: none", "structure": {"cell_A": [[11.279, 0.0, 0.0], [-5.64, 9.768, 0.0], [0.0, 0.0, 64.0]], "symbols": "Se Ga Ga Se Se Ga Ga Se Se Ga Ga Se Se Ga Ga Se Se Ga Ga Se Se Ga Ga Se Se Ga Ga Se Se Ga Ga Se Se Ga Ga Se Se Ga Ga Se Se Ga Ga Se Se Ga Ga Se Se Ga Ga Se Se Ga Ga Se Se Ga Ga Se Se Ga Ga Se Se Ga Ga Se Se Ga Ga Se Se Ga Ga Se Se Ga Ga Se Se Ga Ga Se Se Ga Ga Se Se Ga Ga Se Se Ga Ga Se Se Ga Ga Se Se Ga Ga Se Se Ga Ga Se Se Ga Ga Se Se Ga Ga Se Se Ga Ga Se Se Ga Ga Se Se Ga Ga Se Se Ga Ga Se Se Ga Ga Se Se Ga Ga Se Se Ga Ga Se Ga Ga Ga Al N N N N Ga Ga Ga Al N N N N Ga Ga Ga Al N N N N Ga Ga Ga Al N N N N Ga Ga Ga Al N N N N Ga Ga Ga Al N N N N Ga Ga Ga Al N N N N Ga Ga Ga Al N N N N Ga Ga Ga Al N N N N Ga Ga Ga Al N N N N Ga Ga Ga Al N N N N Ga Ga Ga Al N N N N Ga Ga Ga Al N N N N Ga Ga Ga Al N N N N Ga Ga Ga Al N N N N Ga Ga Ga Al N N N N Ga Ga Ga Al N N N N Ga Ga Ga Al N N N N Ga Ga Ga Al N N N N Ga Ga Ga Al N N N N Ga Ga Ga Al N N N N Ga Ga Ga Al N N N N Ga Ga Ga Al N N N N Ga Ga Ga Al N N N N", "substrate_atoms": 144, "positions_from_the_learned_potential_A": [[1.88, 1.09, 7.33], [11.28, 0.0, 8.49], [-5.64, 9.77, 10.93], [1.88, 1.09, 12.09], [0.0, 0.0, 15.36], [0.0, 2.17, 16.52], [0.0, 2.17, 18.95], [0.0, 0.0, 20.1], [1.88, 1.09, 23.37], [0.0, 0.0, 24.53], [0.0, 0.0, 26.96], [1.88, 1.09, 28.12], [0.0, 0.0, 31.39], [-0.0, 2.17, 32.55], [0.02, 2.14, 35.0], [-5.61, 9.76, 36.19], [-0.0, 4.34, 7.33], [9.4, 3.26, 8.49], [-1.88, 3.26, 10.93], [0.0, 4.34, 12.09], [-1.88, 3.26, 15.36], [-1.88, 5.43, 16.52], [-1.88, 5.43, 18.95], [-1.88, 3.26, 20.1], [0.0, 4.34, 23.37], [-1.88, 3.26, 24.53], [-1.88, 3.26, 26.96], [0.0, 4.34, 28.12], [-1.88, 3.26, 31.39], [-1.88, 5.42, 32.56], [-1.86, 5.4, 35.01], [9.41, 3.22, 36.19], [-1.88, 7.6, 7.33], [7.52, 6.51, 8.49], [-3.76, 6.51, 10.93], [-1.88, 7.6, 12.09], [-3.76, 6.51, 15.36], [-3.76, 8.68, 16.52], [-3.76, 8.68, 18.95], [-3.76, 6.51, 20.1], [-1.88, 7.6, 23.37], [-3.76, 6.51, 24.53], [-3.76, 6.51, 26.96], [-1.88, 7.6, 28.12], [-3.76, 6.51, 31.39], [-3.77, 8.68, 32.54], [-3.77, 8.67, 34.97], [7.51, 6.47, 36.11], [5.64, 1.09, 7.33], [3.76, 0.0, 8.49], [-1.88, 9.77, 10.93], [5.64, 1.09, 12.09], [3.76, -0.0, 15.36], [3.76, 2.17, 16.52], [3.76, 2.17, 18.95], [3.76, -0.0, 20.1], [5.64, 1.09, 23.37], [3.76, -0.0, 24.53], [3.76, -0.0, 26.96], [5.64, 1.09, 28.12], [3.76, -0.0, 31.39], [3.76, 2.17, 32.53], [3.77, 2.17, 34.94], [-1.88, 9.75, 36.06], [3.76, 4.34, 7.33], [1.88, 3.26, 8.49], [1.88, 3.26, 10.93], [3.76, 4.34, 12.09], [1.88, 3.26, 15.36], [1.88, 5.43, 16.52], [1.88, 5.43, 18.95], [1.88, 3.26, 20.1], [3.76, 4.34, 23.37], [1.88, 3.26, 24.53], [1.88, 3.26, 26.96], [3.76, 4.34, 28.12], [1.88, 3.26, 31.39], [1.88, 5.44, 32.54], [1.88, 5.46, 34.97], [1.91, 3.28, 36.08], [1.88, 7.6, 7.33], [-0.0, 6.51, 8.49], [0.0, 6.51, 10.93], [1.88, 7.6, 12.09], [0.0, 6.51, 15.36], [0.0, 8.68, 16.52], [0.0, 8.68, 18.95], [0.0, 6.51, 20.1], [1.88, 7.6, 23.37], [0.0, 6.51, 24.53], [0.0, 6.51, 26.96], [1.88, 7.6, 28.12], [0.0, 6.51, 31.39], [0.0, 8.68, 32.54], [-0.0, 8.65, 34.97], [-0.0, 6.5, 36.17], [9.4, 1.09, 7.33], [7.52, 0.0, 8.49], [1.88, 9.77, 10.93], [9.4, 1.09, 12.09], [7.52, -0.0, 15.36], [7.52, 2.17, 16.52], [7.52, 2.17, 18.95], [7.52, -0.0, 20.1], [9.4, 1.09, 23.37], [7.52, -0.0, 24.53], [7.52, -0.0, 26.96], [9.4, 1.09, 28.12], [7.52, -0.0, 31.39], [7.52, 2.18, 32.56], [7.49, 2.18, 35.02], [7.48, 0.0, 36.14], [7.52, 4.34, 7.33], [5.64, 3.26, 8.49], [5.64, 3.26, 10.93], [7.52, 4.34, 12.09], [5.64, 3.26, 15.36], [5.64, 5.43, 16.52], [5.64, 5.43, 18.95], [5.64, 3.26, 20.1], [7.52, 4.34, 23.37], [5.64, 3.26, 24.53], [5.64, 3.26, 26.96], [7.52, 4.34, 28.12], [5.64, 3.26, 31.39], [5.63, 5.42, 32.54], [5.61, 5.41, 34.98], [5.6, 3.26, 36.18], [5.64, 7.6, 7.33], [3.76, 6.51, 8.49], [3.76, 6.51, 10.93], [5.64, 7.6, 12.09], [3.76, 6.51, 15.36], [3.76, 8.68, 16.52], [3.76, 8.68, 18.95], [3.76, 6.51, 20.1], [5.64, 7.6, 23.37], [3.76, 6.51, 24.53], [3.76, 6.51, 26.96], [5.64, 7.6, 28.12], [3.76, 6.51, 31.39], [3.76, 8.69, 32.55], [3.77, 8.71, 35.0], [3.76, 6.55, 36.14], [10.29, 0.98, 56.41], [0.51, 3.45, 56.4], [-1.02, 5.87, 56.4], [6.14, 8.31, 56.38], [-1.22, 2.79, 56.56], [0.72, 5.25, 56.67], [4.47, 7.67, 56.6], [0.7, 0.29, 56.64], [1.64, 5.78, 55.08], [3.48, 8.21, 55.06], [1.63, 0.88, 55.08], [9.13, 3.32, 55.05], [-4.05, 7.7, 55.01], [9.13, 0.35, 55.03], [7.31, 2.8, 55.03], [-2.15, 5.19, 55.03], [10.09, 0.9, 53.42], [0.67, 3.33, 53.41], [-1.2, 5.77, 53.42], [6.31, 8.22, 53.42], [-1.24, 2.83, 53.43], [0.68, 5.25, 53.45], [4.48, 7.69, 53.44], [0.67, 0.32, 53.45], [1.62, 5.79, 51.85], [3.49, 8.21, 51.85], [1.61, 0.87, 51.85], [9.13, 3.33, 51.85], [-4.05, 7.72, 51.85], [9.12, 0.36, 51.85], [7.3, 2.8, 51.85], [-2.17, 5.2, 51.85], [10.08, 0.91, 50.26], [0.68, 3.32, 50.26], [-1.21, 5.76, 50.26], [6.31, 8.21, 50.26], [-1.23, 2.83, 50.26], [0.66, 5.24, 50.26], [4.48, 7.68, 50.26], [0.65, 0.31, 50.26], [1.62, 5.79, 48.68], [3.49, 8.21, 48.67], [1.61, 0.87, 48.68], [9.13, 3.33, 48.68], [-4.05, 7.72, 48.68], [9.12, 0.36, 48.68], [7.3, 2.8, 48.68], [-2.17, 5.2, 48.68], [10.08, 0.91, 47.09], [0.68, 3.32, 47.09], [-1.21, 5.76, 47.09], [6.31, 8.21, 47.09], [-1.23, 2.83, 47.09], [0.66, 5.24, 47.09], [4.48, 7.68, 47.09], [0.65, 0.31, 47.09], [1.62, 5.79, 45.5], [3.49, 8.21, 45.5], [1.61, 0.87, 45.5], [9.13, 3.33, 45.5], [-4.05, 7.72, 45.5], [9.12, 0.36, 45.5], [7.3, 2.8, 45.5], [-2.17, 5.2, 45.5], [10.08, 0.9, 43.91], [0.66, 3.33, 43.92], [-1.21, 5.76, 43.91], [6.31, 8.21, 43.92], [-1.23, 2.83, 43.91], [0.66, 5.25, 43.92], [4.49, 7.68, 43.91], [0.65, 0.31, 43.92], [1.63, 5.78, 42.35], [3.49, 8.21, 42.35], [1.62, 0.89, 42.36], [9.13, 3.33, 42.33], [-4.05, 7.71, 42.34], [9.13, 0.36, 42.31], [7.3, 2.81, 42.32], [-2.15, 5.2, 42.31], [10.1, 0.91, 40.69], [0.65, 3.33, 40.73], [-1.19, 5.76, 40.68], [6.3, 8.2, 40.74], [-1.24, 2.83, 40.73], [0.66, 5.24, 40.74], [4.49, 7.67, 40.74], [0.65, 0.3, 40.76], [1.82, 5.86, 39.36], [3.34, 8.33, 39.37], [1.78, 0.97, 39.4], [8.99, 3.42, 39.3], [-4.03, 7.71, 39.22], [9.19, 0.36, 39.09], [7.3, 2.79, 39.15], [-2.12, 5.19, 39.12], [4.65, 0.98, 56.41], [6.15, 3.45, 56.4], [4.62, 5.87, 56.4], [0.5, 8.31, 56.38], [4.42, 2.79, 56.56], [6.36, 5.25, 56.67], [-1.17, 7.67, 56.6], [6.34, 0.29, 56.64], [7.28, 5.78, 55.08], [-2.16, 8.21, 55.06], [7.27, 0.88, 55.08], [3.49, 3.32, 55.05], [1.59, 7.7, 55.01], [3.49, 0.35, 55.03], [1.67, 2.8, 55.03], [3.49, 5.19, 55.03], [4.45, 0.9, 53.42], [6.31, 3.33, 53.41], [4.44, 5.77, 53.42], [0.67, 8.22, 53.42], [4.4, 2.83, 53.43], [6.32, 5.25, 53.45], [-1.16, 7.69, 53.44], [6.31, 0.32, 53.45], [7.26, 5.79, 51.85], [-2.14, 8.21, 51.85], [7.25, 0.87, 51.85], [3.49, 3.33, 51.85], [1.59, 7.72, 51.85], [3.48, 0.36, 51.85], [1.66, 2.8, 51.85], [3.47, 5.2, 51.85], [4.44, 0.91, 50.26], [6.31, 3.32, 50.26], [4.43, 5.76, 50.26], [0.67, 8.21, 50.26], [4.41, 2.83, 50.26], [6.3, 5.24, 50.26], [-1.16, 7.68, 50.26], [6.29, 0.31, 50.26], [7.26, 5.79, 48.68], [-2.14, 8.21, 48.67], [7.25, 0.87, 48.68], [3.49, 3.33, 48.68], [1.59, 7.72, 48.68], [3.48, 0.36, 48.68], [1.66, 2.8, 48.68], [3.47, 5.2, 48.68], [4.44, 0.91, 47.09], [6.31, 3.32, 47.09], [4.43, 5.76, 47.09], [0.67, 8.21, 47.09], [4.41, 2.83, 47.09], [6.3, 5.24, 47.09], [-1.16, 7.68, 47.09], [6.29, 0.31, 47.09], [7.26, 5.79, 45.5], [-2.14, 8.21, 45.5], [7.25, 0.87, 45.5], [3.49, 3.33, 45.5], [1.59, 7.72, 45.5], [3.48, 0.36, 45.5], [1.66, 2.8, 45.5], [3.47, 5.2, 45.5], [4.45, 0.9, 43.92], [6.31, 3.32, 43.91], [4.43, 5.76, 43.91], [0.68, 8.21, 43.92], [4.41, 2.83, 43.92], [6.3, 5.24, 43.91], [-1.15, 7.68, 43.92], [6.3, 0.31, 43.91], [7.27, 5.78, 42.34], [-2.15, 8.21, 42.36], [7.26, 0.89, 42.34], [3.49, 3.33, 42.36], [1.59, 7.71, 42.33], [3.5, 0.36, 42.33], [1.66, 2.81, 42.34], [3.49, 5.2, 42.31], [4.48, 0.9, 40.72], [6.31, 3.33, 40.69], [4.46, 5.75, 40.68], [0.68, 8.21, 40.72], [4.43, 2.82, 40.77], [6.31, 5.24, 40.71], [-1.14, 7.69, 40.74], [6.32, 0.31, 40.72], [7.47, 5.89, 39.33], [-2.3, 8.35, 39.4], [7.44, 0.98, 39.33], [3.32, 3.39, 39.4], [1.62, 7.67, 39.2], [3.53, 0.39, 39.15], [1.63, 2.78, 39.2], [3.51, 5.14, 39.13]], "relaxed_positions_A": [[1.88, 1.09, 7.33], [11.28, 0.0, 8.49], [-5.64, 9.77, 10.93], [1.88, 1.09, 12.09], [0.0, 0.0, 15.36], [0.0, 2.17, 16.52], [0.0, 2.17, 18.95], [0.0, 0.0, 20.1], [1.88, 1.09, 23.37], [0.0, 0.0, 24.53], [0.0, 0.0, 26.96], [1.88, 1.09, 28.12], [0.0, 0.0, 31.39], [-0.0, 2.17, 32.55], [0.02, 2.15, 34.99], [-5.6, 9.77, 36.18], [-0.0, 4.34, 7.33], [9.4, 3.26, 8.49], [-1.88, 3.26, 10.93], [0.0, 4.34, 12.09], [-1.88, 3.26, 15.36], [-1.88, 5.43, 16.52], [-1.88, 5.43, 18.95], [-1.88, 3.26, 20.1], [0.0, 4.34, 23.37], [-1.88, 3.26, 24.53], [-1.88, 3.26, 26.96], [0.0, 4.34, 28.12], [-1.88, 3.26, 31.39], [-1.88, 5.42, 32.56], [-1.86, 5.39, 35.0], [9.41, 3.22, 36.18], [-1.88, 7.6, 7.33], [7.52, 6.51, 8.49], [-3.76, 6.51, 10.93], [-1.88, 7.6, 12.09], [-3.76, 6.51, 15.36], [-3.76, 8.68, 16.52], [-3.76, 8.68, 18.95], [-3.76, 6.51, 20.1], [-1.88, 7.6, 23.37], [-3.76, 6.51, 24.53], [-3.76, 6.51, 26.96], [-1.88, 7.6, 28.12], [-3.76, 6.51, 31.39], [-3.77, 8.68, 32.53], [-3.78, 8.67, 34.96], [7.51, 6.47, 36.1], [5.64, 1.09, 7.33], [3.76, 0.0, 8.49], [-1.88, 9.77, 10.93], [5.64, 1.09, 12.09], [3.76, 0.0, 15.36], [3.76, 2.17, 16.52], [3.76, 2.17, 18.95], [3.76, 0.0, 20.1], [5.64, 1.09, 23.37], [3.76, 0.0, 24.53], [3.76, 0.0, 26.96], [5.64, 1.09, 28.12], [3.76, 0.0, 31.39], [3.76, 2.17, 32.52], [3.77, 2.17, 34.93], [-1.88, 9.75, 36.05], [3.76, 4.34, 7.33], [1.88, 3.26, 8.49], [1.88, 3.26, 10.93], [3.76, 4.34, 12.09], [1.88, 3.26, 15.36], [1.88, 5.43, 16.52], [1.88, 5.43, 18.95], [1.88, 3.26, 20.1], [3.76, 4.34, 23.37], [1.88, 3.26, 24.53], [1.88, 3.26, 26.96], [3.76, 4.34, 28.12], [1.88, 3.26, 31.39], [1.88, 5.44, 32.54], [1.89, 5.46, 34.96], [1.91, 3.28, 36.07], [1.88, 7.6, 7.33], [-0.0, 6.51, 8.49], [0.0, 6.51, 10.93], [1.88, 7.6, 12.09], [0.0, 6.51, 15.36], [0.0, 8.68, 16.52], [0.0, 8.68, 18.95], [0.0, 6.51, 20.1], [1.88, 7.6, 23.37], [0.0, 6.51, 24.53], [0.0, 6.51, 26.96], [1.88, 7.6, 28.12], [0.0, 6.51, 31.39], [0.01, 8.67, 32.53], [0.0, 8.65, 34.95], [-0.0, 6.5, 36.16], [9.4, 1.09, 7.33], [7.52, 0.0, 8.49], [1.88, 9.77, 10.93], [9.4, 1.09, 12.09], [7.52, 0.0, 15.36], [7.52, 2.17, 16.52], [7.52, 2.17, 18.95], [7.52, 0.0, 20.1], [9.4, 1.09, 23.37], [7.52, 0.0, 24.53], [7.52, 0.0, 26.96], [9.4, 1.09, 28.12], [7.52, 0.0, 31.39], [7.52, 2.18, 32.56], [7.49, 2.17, 35.01], [7.48, 0.0, 36.15], [7.52, 4.34, 7.33], [5.64, 3.26, 8.49], [5.64, 3.26, 10.93], [7.52, 4.34, 12.09], [5.64, 3.26, 15.36], [5.64, 5.43, 16.52], [5.64, 5.43, 18.95], [5.64, 3.26, 20.1], [7.52, 4.34, 23.37], [5.64, 3.26, 24.53], [5.64, 3.26, 26.96], [7.52, 4.34, 28.12], [5.64, 3.26, 31.39], [5.63, 5.42, 32.54], [5.61, 5.41, 34.97], [5.6, 3.26, 36.16], [5.64, 7.6, 7.33], [3.76, 6.51, 8.49], [3.76, 6.51, 10.93], [5.64, 7.6, 12.09], [3.76, 6.51, 15.36], [3.76, 8.68, 16.52], [3.76, 8.68, 18.95], [3.76, 6.51, 20.1], [5.64, 7.6, 23.37], [3.76, 6.51, 24.53], [3.76, 6.51, 26.96], [5.64, 7.6, 28.12], [3.76, 6.51, 31.39], [3.76, 8.69, 32.55], [3.77, 8.71, 35.0], [3.77, 6.55, 36.14], [10.29, 0.99, 56.42], [0.51, 3.45, 56.4], [-1.02, 5.87, 56.41], [6.14, 8.31, 56.39], [-1.21, 2.8, 56.57], [0.72, 5.25, 56.68], [4.47, 7.68, 56.61], [0.7, 0.29, 56.65], [1.65, 5.79, 55.09], [3.48, 8.21, 55.07], [1.64, 0.89, 55.09], [9.13, 3.33, 55.05], [-4.04, 7.71, 55.02], [9.13, 0.36, 55.04], [7.31, 2.81, 55.03], [-2.15, 5.19, 55.04], [10.09, 0.9, 53.43], [0.67, 3.33, 53.42], [-1.2, 5.77, 53.42], [6.31, 8.22, 53.42], [-1.23, 2.84, 53.44], [0.68, 5.25, 53.46], [4.48, 7.7, 53.45], [0.67, 0.33, 53.46], [1.62, 5.79, 51.86], [3.5, 8.21, 51.86], [1.61, 0.88, 51.86], [9.13, 3.33, 51.86], [-4.04, 7.72, 51.86], [9.12, 0.37, 51.86], [7.31, 2.8, 51.86], [-2.17, 5.2, 51.86], [10.08, 0.91, 50.27], [0.68, 3.33, 50.27], [-1.21, 5.76, 50.27], [6.31, 8.22, 50.27], [-1.22, 2.84, 50.27], [0.67, 5.25, 50.27], [4.49, 7.69, 50.27], [0.65, 0.32, 50.27], [1.62, 5.79, 48.68], [3.5, 8.21, 48.68], [1.61, 0.88, 48.68], [9.13, 3.33, 48.68], [-4.04, 7.72, 48.68], [9.12, 0.37, 48.68], [7.31, 2.8, 48.68], [-2.17, 5.2, 48.68], [10.08, 0.91, 47.09], [0.68, 3.33, 47.09], [-1.21, 5.76, 47.09], [6.31, 8.22, 47.09], [-1.22, 2.84, 47.09], [0.67, 5.25, 47.09], [4.49, 7.69, 47.09], [0.65, 0.32, 47.09], [1.62, 5.79, 45.5], [3.5, 8.21, 45.5], [1.61, 0.88, 45.5], [9.13, 3.33, 45.5], [-4.04, 7.72, 45.5], [9.12, 0.37, 45.5], [7.31, 2.8, 45.5], [-2.17, 5.2, 45.5], [10.08, 0.9, 43.91], [0.67, 3.33, 43.92], [-1.21, 5.76, 43.91], [6.31, 8.21, 43.92], [-1.23, 2.83, 43.92], [0.66, 5.25, 43.92], [4.49, 7.69, 43.92], [0.65, 0.32, 43.92], [1.63, 5.79, 42.34], [3.49, 8.21, 42.34], [1.62, 0.89, 42.36], [9.12, 3.34, 42.34], [-4.05, 7.71, 42.35], [9.13, 0.36, 42.32], [7.3, 2.81, 42.33], [-2.15, 5.21, 42.32], [10.1, 0.91, 40.69], [0.64, 3.33, 40.73], [-1.19, 5.77, 40.68], [6.31, 8.21, 40.74], [-1.24, 2.83, 40.74], [0.66, 5.24, 40.74], [4.5, 7.67, 40.74], [0.65, 0.31, 40.77], [1.81, 5.86, 39.34], [3.36, 8.32, 39.34], [1.76, 0.96, 39.37], [8.99, 3.42, 39.3], [-4.02, 7.71, 39.23], [9.19, 0.36, 39.1], [7.3, 2.79, 39.16], [-2.12, 5.19, 39.13], [4.65, 0.99, 56.42], [6.15, 3.45, 56.4], [4.62, 5.87, 56.41], [0.5, 8.31, 56.39], [4.43, 2.8, 56.57], [6.36, 5.25, 56.68], [-1.17, 7.68, 56.61], [6.34, 0.29, 56.65], [7.29, 5.79, 55.09], [-2.16, 8.21, 55.07], [7.28, 0.89, 55.09], [3.49, 3.33, 55.05], [1.59, 7.71, 55.02], [3.49, 0.36, 55.04], [1.67, 2.81, 55.03], [3.49, 5.19, 55.04], [4.45, 0.9, 53.43], [6.31, 3.33, 53.42], [4.44, 5.77, 53.42], [0.67, 8.22, 53.42], [4.41, 2.84, 53.44], [6.32, 5.25, 53.46], [-1.16, 7.7, 53.45], [6.31, 0.33, 53.46], [7.26, 5.79, 51.86], [-2.14, 8.21, 51.86], [7.25, 0.88, 51.86], [3.49, 3.33, 51.86], [1.6, 7.72, 51.86], [3.49, 0.37, 51.86], [1.67, 2.8, 51.86], [3.47, 5.2, 51.86], [4.44, 0.91, 50.27], [6.32, 3.33, 50.27], [4.43, 5.76, 50.27], [0.67, 8.22, 50.27], [4.42, 2.84, 50.27], [6.3, 5.25, 50.27], [-1.15, 7.69, 50.27], [6.29, 0.32, 50.27], [7.26, 5.79, 48.68], [-2.14, 8.21, 48.68], [7.25, 0.88, 48.68], [3.49, 3.33, 48.68], [1.6, 7.72, 48.68], [3.49, 0.37, 48.68], [1.67, 2.8, 48.68], [3.47, 5.2, 48.68], [4.44, 0.91, 47.09], [6.32, 3.33, 47.09], [4.43, 5.76, 47.09], [0.67, 8.22, 47.09], [4.42, 2.84, 47.09], [6.3, 5.25, 47.09], [-1.15, 7.69, 47.09], [6.29, 0.32, 47.09], [7.26, 5.79, 45.5], [-2.14, 8.21, 45.5], [7.25, 0.88, 45.5], [3.49, 3.33, 45.5], [1.6, 7.72, 45.5], [3.49, 0.37, 45.5], [1.67, 2.8, 45.5], [3.47, 5.2, 45.5], [4.45, 0.9, 43.92], [6.32, 3.33, 43.92], [4.43, 5.77, 43.91], [0.68, 8.22, 43.92], [4.42, 2.83, 43.93], [6.3, 5.25, 43.92], [-1.15, 7.69, 43.92], [6.3, 0.32, 43.91], [7.27, 5.78, 42.34], [-2.15, 8.21, 42.36], [7.27, 0.89, 42.34], [3.49, 3.34, 42.36], [1.59, 7.72, 42.34], [3.5, 0.36, 42.33], [1.66, 2.81, 42.35], [3.49, 5.21, 42.32], [4.47, 0.9, 40.72], [6.31, 3.33, 40.69], [4.45, 5.75, 40.68], [0.68, 8.21, 40.72], [4.43, 2.82, 40.78], [6.31, 5.24, 40.72], [-1.13, 7.69, 40.75], [6.32, 0.31, 40.72], [7.45, 5.89, 39.32], [-2.28, 8.34, 39.38], [7.43, 0.97, 39.3], [3.32, 3.38, 39.39], [1.63, 7.68, 39.21], [3.53, 0.39, 39.15], [1.63, 2.77, 39.21], [3.5, 5.14, 39.14]], "largest_force_eV_per_A": 0.045}, "run_times": ["structure search with the learned potential PET-MAD and D3 (336 atoms): 586 s on 16 vCPUs (Intel Xeon).", "r²SCAN+rVV10 potentials and edges of a bulk crystal in our DFT code, 2 runs (8 atoms): 5 to 8 s each on 16 vCPUs (AMD EPYC, Intel Xeon).", "HSE06 band edges of a bulk crystal in our DFT code, 2 runs (8 atoms): 9 to 14 s each on 16 vCPUs (AMD EPYC, Intel Xeon).", "r²SCAN+rVV10 relaxation of a slab in our DFT code, 5 runs (144 to 336 atoms): 109 to 1,553 s each on 16 vCPUs (AMD EPYC, Intel Xeon).", "r²SCAN+rVV10 single point of a slab in our DFT code, 5 runs (144 to 336 atoms): 47 to 801 s each on 16 vCPUs (AMD EPYC)."]}